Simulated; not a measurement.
{"property": "local vibrational modes of a defect", "host": "4H-SiC", "formula": "SiC", "defect": "Si on a site of C paired with an interstitial H", "symbol": "Si_C–H_i", "charge": "-1", "space_group_of_the_host": "P6_3mc", "series": ["Local modes of an interstitial H paired with another defect, in 4H-SiC", "Local modes of Si_C–H_i in 4H-SiC, by charge", "Local modes of Si_C–H_i(-1) across hosts"], "method": "Every value is calculated by DFT, and not measured, in the plane-wave PAW program VASP 6.6.1, and is in the meta-GGA r²SCAN unless it's under another method's name. The cell has 96 sites, on the lattice of r²SCAN in our DFT code, with one mean-value k-point, a cutoff of 500 eV and the PAW files C_GW_new, H_GW and Si. Its charge has a uniform background, and its forces no correction for that. Each run began with a rough one in PBEsol, from neutral atoms, whose mismatch in charge can set off a BRMIX warning there. The form and spin that it starts from were the lowest at this charge in HSE06, in a search of many sites, shapes and spins in our DFT code, on an earlier build, in which this charge is stable for some Fermi levels. That leaves out states whose carrier spreads into the host's bands. Such a search misses a lower form in about 4% of cases. r²SCAN relaxed that start, and moved the light atom (H#1) by ±0.02 Å along three axes. The other force constants began as the perfect supercell's in r²SCAN, with guessed springs for new bonds. Those that a local mode needs were then calculated, by further moves along it, until at least 95% of it lay along calculated moves. That analysis is by our own code. To compare methods, the screened hybrid HSE06 and the GGAs PBEsol and RPBE were each set to relax the defect in that cell, and to move it there along the highest of those modes, up to three (only the highest of a degenerate set), allowing for a small change in their shape. All keep that one lattice. Each method's own would change its values. There is no dispersion term, spin–orbit coupling, temperature or zero-point expansion of the lattice.", "lab_check": "For modes of H, r²SCAN passed a check against 43 measured lines, mostly stretches, in Si, Ge, III–V and II–VI compounds and oxides. Taking the anharmonic fundamental where one is given, it was 3.3% off on average and 12% at worst, and its changes between defects in one host were 15% off, with the right sign in all 61 that were over 3%. Ten of those stretches have only a harmonic value, which was 5% too high on average. With the same anharmonic shifts, HSE06 was about 4% off (mostly too high), PBEsol 6% (mostly too low) and RPBE 3%. Over both H and heavier atoms, 45 isotope shifts were 4.6% off. Most of the measured lines were read in abstracts, reviews and tables, and no mode in a gap of the host's bands was among them.", "known_error": "In 95 defects in oxides, nitrides and other crystals with wide gaps, a cell of about twice this size changed local modes by 0.5% on average and 2.6% at most, but for one that relaxed otherwise. A 2×2×2 k-mesh changed those of about 120 defects by 0.2% on average and 3% at most. Harder PAW files at 950 eV changed 115 defects' modes by 0.5% on average and 7% at most. Moving every atom changed three defects' by at most 0.2%. A mode near a band's edge can count as local in one cell and not in another, and one can be missed if it's weakly localised, above all in a gap, or if it lies mostly on a displaced neighbour. Under 1,000 cm⁻¹ HSE06's values, which come from its forces, are now and then rough. ", "definitions": "A local mode here lies outside the perfect crystal's phonon bands (over 1% above their top, or in a gap and 2.5% clear of them), and has at least 30% of its kinetic energy on the light atoms and their neighbours. The defect's other atoms may have modes of their own, which are given apart, and only where they were calculated and lie over 2% above the bands. The point group is that of the atoms within about 3 Å of the defect, to 0.05 Å. Modes that it makes degenerate are given as one, at their mean, since the cell's shape and its k-points can split them, and can lower the point group too. Wavenumbers are harmonic unless they're called anharmonic, and are for each element's commonest isotope. Whether a mode shows in infrared absorption or Raman scattering isn't calculated. A light atom's force constants and own wavenumbers are with every other atom held, along its three principal axes, and aren't lines of a spectrum. Its quartiles are those of the wavenumbers among which its kinetic energy along that axis is shared once all atoms move. Inside the host's bands these are rough, since they rest mostly on the perfect crystal's force constants, and are no sharp lines. A small v is a vacancy.", "structure_in_r²SCAN": {"shape": "One H lies between the sites, with 3 Si at 1.56 to 1.82 Å. One Si lies on a 4-fold site of C, with 4 Si at 2.15 to 2.19 Å. Those two atoms are 3.76 Å apart.", "point_group": "Cs", "atoms_Å": {"H#1": "0.000 0.000 0.000", "Si#2": "0.000 -1.470 -0.531", "Si#3": "-1.495 0.811 -0.642", "Si#4": "1.497 0.812 -0.643", "Si#5": "-0.002 -3.540 -1.258"}, "largest_force_left_eV/Å": 0.006}, "electrons_in_r²SCAN": {"net_spin_μB": 0, "least_gap_within_one_spin_at_the_k_point_eV": 2.02, "energies_of_other_net_spins_above_it_unrelaxed_eV": {"2 μB": 2.13}}, "top_of_the_host's_phonon_bands_in_r²SCAN": "956 cm⁻¹, from the force constants of a perfect cell of 160 sites. Those lack the long-range field of the longest longitudinal optical waves, which may lie higher, or in a gap. Without that field a gap among the optical bands can also close, and a mode in it then isn't listed.", "local_modes": [{"r²SCAN_wavenumber_cm⁻¹": 1930, "degeneracy": 1, "lies": "102% above the host's phonon bands", "motion": "It mainly stretches Si#2–H#1.", "shares_of_its_kinetic_energy": {"H#1": 0.98}, "moves_for_a_longest_of_1": {"H#1": "0.00 0.95 0.32"}, "changes_of_bonds_with_those_moves": {"H#1–Si#2": 1.02, "H#1–Si#3": -0.31, "H#1–Si#4": -0.31}, "direction_of_H#1's_move": "72° from the c axis", "isotopes_in_r²SCAN": [{"change": "D in place of H at H#1", "wavenumber_cm⁻¹": 1382, "shift_cm⁻¹": -547.6, "ratio_of_H's_to_D's": 1.396}], "by_method_cm⁻¹": {"r²SCAN": 1930, "HSE06": 1936, "PBEsol": 1863, "RPBE": 1879}, "methods'_range_as_%_of_their_mean": 3.9}, {"r²SCAN_wavenumber_cm⁻¹": 1461, "degeneracy": 1, "lies": "53% above the host's phonon bands", "shares_of_its_kinetic_energy": {"H#1": 0.94}, "moves_for_a_longest_of_1": {"H#1": "1.00 0.00 0.00"}, "changes_of_bonds_with_those_moves": {"H#1–Si#3": 0.82, "H#1–Si#4": -0.82}, "direction_of_H#1's_move": "90° from the c axis", "isotopes_in_r²SCAN": [{"change": "D in place of H at H#1", "wavenumber_cm⁻¹": 1076, "shift_cm⁻¹": -384.8, "ratio_of_H's_to_D's": 1.357}], "by_method_cm⁻¹": {"r²SCAN": 1461, "HSE06": 1470, "PBEsol": 1424, "RPBE": 1427}, "methods'_range_as_%_of_their_mean": 3.2}, {"r²SCAN_wavenumber_cm⁻¹": 1348, "degeneracy": 1, "lies": "41% above the host's phonon bands", "shares_of_its_kinetic_energy": {"H#1": 0.94}, "moves_for_a_longest_of_1": {"H#1": "0.00 -0.32 0.95"}, "changes_of_bonds_with_those_moves": {"H#1–Si#3": 0.48, "H#1–Si#4": 0.48}, "direction_of_H#1's_move": "18° from the c axis", "isotopes_in_r²SCAN": [{"change": "D in place of H at H#1", "wavenumber_cm⁻¹": 1002, "shift_cm⁻¹": -346.1, "ratio_of_H's_to_D's": 1.345}], "by_method_cm⁻¹": {"r²SCAN": 1348, "HSE06": 1350, "PBEsol": 1282, "RPBE": 1300}, "methods'_range_as_%_of_their_mean": 5.1}], "light_atoms_in_r²SCAN": [{"atom": "H#1", "neighbours_Å": {"Si#2": 1.563, "Si#3": 1.818, "Si#4": 1.821}, "principal_axes": [{"axis": "0.00 -0.95 -0.32", "force_constant_eV/Å²": 13.5, "own_wavenumber_cm⁻¹": 1911, "quartiles_cm⁻¹": [1930, 1930, 1930]}, {"axis": "-1.00 0.00 0.00", "force_constant_eV/Å²": 7.56, "own_wavenumber_cm⁻¹": 1429, "quartiles_cm⁻¹": [1460, 1460, 1460]}, {"axis": "0.00 -0.32 0.95", "force_constant_eV/Å²": 6.46, "own_wavenumber_cm⁻¹": 1321, "quartiles_cm⁻¹": [1350, 1350, 1350]}], "harmonic_zero_point_energy_saved_by_D_meV": 84}], "bonds_by_method_Å": {"H#1–Si#2": {"r²SCAN": 1.563, "HSE06": 1.565, "PBEsol": 1.584, "RPBE": 1.575}}, "host_crystal": {"primitive_cell_Å": ["3.0779 0.0000 0.0000", "-1.5390 2.6655 0.0000", "0.0000 0.0000 10.0772"], "supercell_matrices": {"96 sites": [[4, 2, 0], [-2, 2, 0], [1, 2, 1]]}}, "run_times": ["r²SCAN relaxation, force constants and local modes, in VASP, in the small cell (97 atoms): 1,987 s on 16 vCPUs (AMD EPYC).", "HSE06 relaxation and displacements, in VASP, in the small cell (97 atoms): 1,484 s on 32 vCPUs (AMD EPYC).", "PBEsol relaxation and displacements, in VASP, in the small cell (97 atoms): 271 s on 16 vCPUs (AMD EPYC).", "RPBE relaxation and displacements, in VASP, in the small cell (97 atoms): 310 s on 16 vCPUs (Intel Xeon).", "r²SCAN single point at another spin, in VASP, in the small cell (97 atoms): 86 s on 16 vCPUs (AMD EPYC)."]}